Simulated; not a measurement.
{"title": "Ordered monolayers of R–COOH (R = phenyl) on bare Ru(10-10)", "method": "Plane-wave PAW DFT in VASP 6.6.1, at 0 K with no vibrations. rev-vdW-DF2 relaxed the structures, and r²SCAN+rVV10, optB88-vdW and BEEF-vdW are single points on those. The three vdW-DFs use VASP's recommended PAW datasets at 500 eV, and r²SCAN+rVV10 harder ones at 600 eV. The single points have real-space projectors, a dipole correction and on a metal a finer mesh of k-points than the relaxations. Smearing is Gaussian, of 0.15 eV on a metal and otherwise 0.03, and energies are extrapolated to none. At each density, rigid molecules with extended chains were packed from random starts, the learned potential PET-MAD-S with D3 relaxed and varied the best of those, and DFT relaxed the lowest few. The free molecule is the lowest of up to four conformers, with its chain extended. A further search started with a ring lying flat on the face, and kept only layers whose every molecule is bound to it.", "known_errors": "This kind of calculation missed our marks against measured monolayers, each of which was compared at its measured density, or else at the one with the lowest energy per molecule. For 33 layers the change of work function was off by 0.5 to 0.6 eV (69 to 87%, by the functional), mostly too negative, which is about as poor as guessing one value. Only 8 of those were measured from a clean face, and there rev-vdW-DF2 was off by 0.4 eV (56%). The tilts of 22 were off by 23° (109%), mostly too large. The thicknesses of 13 were off by 18%, and the densities of 18 by 19%, both mostly too small. The energies are unchecked. A second, harder search of 55 random layers found a packing over 0.1 eV lower for 3 of them, by up to 0.3 eV (16%). It moved their changes of work function, which depend strongly on the packing, by about 0.14 eV (12%) on average, and by up to 1.6 eV. Finer k-points moved 16 layers' energies by at most 0.02 eV (0.3% on average). The layer is a perfect crystal with at most three molecules in its cell, on a flat face. So small a cell can space the heads unevenly, which overstates a layer's crowding. A real layer has disordered chains, domains and pinholes, and may rebuild the face, as thiolates do on Cu, Ag and Au by binding adatoms. The search started from the stated form of the head, with acidic protons free to move, so another form may be lower. No barrier to forming the layer, or to its falling apart, was calculated. The energies leave out the entropy that a gas loses on binding, and any solvent, so they don't by themselves say which density forms. ", "face": {"name": "bare Ru(10-10)", "made": "The slab was cut from the bulk crystal, with 8 atomic layers. The lowest 4 are held at the bulk's places. It keeps the lattice constants of r²SCAN+rVV10, and was relaxed again in each layer's own cell.", "caveat": "In r²SCAN+rVV10 this slab is slightly lower with weak magnetic moments, which are probably an artefact of the functional. The values here are with no spin."}, "molecule": {"formula": "C₇H₆O₂", "smiles": "OC(=O)c1ccccc1", "R": "phenyl"}, "equation": "R–COOH → RCOO* + ½ H₂", "notation": "* marks what is on the face, and a negative energy is downhill from the clean face and the gas. A tilt is from the face's normal, and the thickness runs from the clean face's highest atom to each molecule's highest, both other than H, and is averaged over the cell's molecules. The change of work function is that of the vacuum level over the face, against that under the slab.", "layers": [{"molecules_per_nm²": 4.36, "area_per_molecule_Å²": 22.9, "molecules_in_the_cell": 2, "k_points": "8×5", "energy_of_the_equation_per_molecule_eV": {"rev-vdW-DF2": -2.16, "r²SCAN+rVV10": -2.33, "optB88-vdW": -2.37, "BEEF-vdW": -1.83}, "energy_per_area_in_rev-vdW-DF2_eV_per_nm²": -9.4, "change_of_work_function_eV": {"rev-vdW-DF2": -1.6, "r²SCAN+rVV10": -1.58, "optB88-vdW": -1.56, "BEEF-vdW": -1.42}, "work_function_of_the_clean_slab_eV": {"rev-vdW-DF2": 5.05, "r²SCAN+rVV10": 4.85, "optB88-vdW": 5.05, "BEEF-vdW": 4.97}, "tilt_of_each_tail_degrees": [15, 15], "thickness_Å": 6.8, "each_molecule's_bonds_to_the_face_Å": ["O–Ru 2.05, O–Ru 2.06", "O–Ru 2.05, O–Ru 2.06"], "packings_relaxed_with_the_potential": 78, "DFT's_other_packings_above_it_eV_per_molecule": [0.02, 0.03]}, {"molecules_per_nm²": 3.49, "area_per_molecule_Å²": 28.7, "molecules_in_the_cell": 2, "k_points": "5×7", "energy_of_the_equation_per_molecule_eV": {"rev-vdW-DF2": -2.47, "r²SCAN+rVV10": -2.7, "optB88-vdW": -2.5, "BEEF-vdW": -1.7}, "energy_per_area_in_rev-vdW-DF2_eV_per_nm²": -8.6, "change_of_work_function_eV": {"rev-vdW-DF2": -0.75, "r²SCAN+rVV10": -0.7, "optB88-vdW": -0.71, "BEEF-vdW": -0.56}, "work_function_of_the_clean_slab_eV": {"rev-vdW-DF2": 5.08, "r²SCAN+rVV10": 4.83, "optB88-vdW": 5.04, "BEEF-vdW": 4.95}, "tilt_of_each_tail_degrees": [90, 14], "thickness_Å": 5.3, "each_molecule's_bonds_to_the_face_Å": ["O–Ru 2.04, C–Ru 2.16, C–Ru 2.17, C–Ru 2.19, C–Ru 2.24, C–Ru 2.51, C–Ru 2.60", "O–Ru 2.05, O–Ru 2.09"], "packings_relaxed_with_the_potential": 80, "DFT's_other_packings_above_it_eV_per_molecule": [0.4, 0.4], "doubts": ["Some of these results are doubtful; see the notes after them."], "notes_on_the_results": {"doubts": ["A ring has leant over, and binds the metal through its own carbons, so its values are unlike an upright layer's, which in BEEF-vdW is often the lower."]}}], "between_the_densities": {"molecules_per_nm²_with_the_lowest_energy_per_molecule": {"rev-vdW-DF2": 3.49, "r²SCAN+rVV10": 3.49, "optB88-vdW": 3.49, "BEEF-vdW": 4.36}, "one_density_is_within_0.05_eV_of_the_lowest_in_every_method": false, "energy_of_each_added_molecule_eV": {"from 3.49 to 4.36 per nm²": {"rev-vdW-DF2": -0.9, "r²SCAN+rVV10": -0.9, "optB88-vdW": -1.8, "BEEF-vdW": -2.4}}, "note": "An added molecule's energy is a small difference between two layers, which magnifies their errors several times."}, "structure_of_one_layer": {"molecules_per_nm²": 4.36, "cell_Å": [[5.394, 0.0, 0.0], [0.0, 8.504, 0.0], [0.0, 0.0, 36.0]], "atoms_Å": ["Ru 0.00 5.31 1.00 held", "Ru 1.35 7.44 1.78 held", "Ru 1.35 5.31 3.34 held", "Ru 2.70 7.44 4.11 held", "Ru 2.70 5.32 5.73", "Ru 4.05 7.43 6.50", "Ru 4.04 5.28 8.02", "Ru -0.01 7.45 8.78", "Ru 0.00 1.06 1.00 held", "Ru 1.35 3.19 1.78 held", "Ru 1.35 1.06 3.34 held", "Ru 2.70 3.19 4.11 held", "Ru 2.70 1.07 5.73", "Ru 4.05 3.18 6.48", "Ru 4.04 1.06 8.03", "Ru 0.01 3.20 8.78", "Ru 2.70 5.31 1.00 held", "Ru 4.05 7.44 1.78 held", "Ru 4.05 5.31 3.34 held", "Ru 0.00 7.44 4.11 held", "Ru 0.00 5.32 5.73", "Ru 1.35 7.43 6.48", "Ru 1.35 5.32 8.03", "Ru 2.71 7.46 8.78", "Ru 2.70 1.06 1.00 held", "Ru 4.05 3.19 1.78 held", "Ru 4.05 1.06 3.34 held", "Ru 0.00 3.19 4.11 held", "Ru -0.00 1.07 5.73", "Ru 1.35 3.18 6.50", "Ru 1.35 1.03 8.02", "Ru 2.69 3.21 8.78", "O 0.21 2.90 10.79", "C 1.35 2.84 11.39", "O 2.48 3.05 10.82", "C 1.35 2.48 12.83", "C 2.39 2.90 13.66", "C 2.38 2.54 15.01", "C 1.35 1.74 15.52", "C 0.32 1.31 14.68", "C 0.30 1.69 13.34", "H 3.21 3.50 13.25", "H 3.19 2.88 15.67", "H 1.35 1.45 16.57", "H -0.48 0.67 15.06", "H -0.50 1.38 12.67", "O 2.91 7.31 10.82", "C 4.04 7.11 11.39", "O 5.18 7.16 10.80", "C 4.04 6.75 12.83", "C 5.09 5.96 13.34", "C 5.07 5.58 14.68", "C 4.03 6.01 15.52", "C 3.00 6.81 15.01", "C 2.99 7.17 13.67", "H 5.89 5.65 12.68", "H 5.86 4.94 15.07", "H 4.02 5.71 16.57", "H 2.19 7.15 15.66", "H 2.18 7.77 13.25"]}, "run_times": ["rev-vdW-DF2 relaxation of a molecule in VASP, with the learned potential PET-MAD-S choosing the steps (15 atoms): 346 s on 32 vCPUs (AMD EPYC).", "single points of a molecule in VASP, in rev-vdW-DF2, optB88-vdW, BEEF-vdW (15 atoms): 244 s on 32 vCPUs (AMD EPYC).", "single points of a molecule in VASP, in r²SCAN+rVV10 (15 atoms): 182 s on 32 vCPUs (AMD EPYC).", "rev-vdW-DF2 relaxation of a molecule in VASP, with the learned potential PET-MAD-S choosing the steps (2 atoms): 160 s on 8 vCPUs (AMD EPYC).", "single points of a molecule in VASP, in rev-vdW-DF2, optB88-vdW, BEEF-vdW (2 atoms): 206 s on 8 vCPUs (AMD EPYC).", "single points of a molecule in VASP, in r²SCAN+rVV10 (2 atoms): 183 s on 8 vCPUs (AMD EPYC).", "search over packings with the learned potential PET-MAD-S and D3, 4 runs (60 to 68 atoms): 314 to 600 s each on 32 vCPUs (AMD EPYC, Intel Xeon).", "rev-vdW-DF2 relaxation in VASP, with the learned potential PET-MAD-S choosing the steps, 7 runs (60 to 68 atoms): 1,352 to 3,745 s each on 32 vCPUs (AMD EPYC, Intel Xeon).", "rev-vdW-DF2 relaxation in VASP, with the learned potential PET-MAD-S choosing the steps, 7 runs (32 to 40 atoms): 1,836 to 3,150 s each on 16 vCPUs (AMD EPYC).", "single points in VASP, in rev-vdW-DF2, optB88-vdW, BEEF-vdW, 4 runs (60 to 68 atoms): 3,929 to 10,266 s each on 32 vCPUs (AMD EPYC, Intel Xeon).", "single points in VASP, in rev-vdW-DF2, optB88-vdW, BEEF-vdW, 4 runs (32 to 40 atoms): 4,462 to 8,036 s each on 16 vCPUs (AMD EPYC).", "single points in VASP, in r²SCAN+rVV10, 4 runs (32 to 68 atoms): 5,084 to 9,616 s each on 32 vCPUs (AMD EPYC, Intel Xeon).", "single points in VASP, in rev-vdW-DF2, with spin, 2 runs (60 to 68 atoms): 1,260 to 2,744 s each on 32 vCPUs (AMD EPYC)."]}